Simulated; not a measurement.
{"material": "amorphous Si₈₀Sc₂₀ oxide", "family": "silicate, aluminate and oxynitride glasses", "design": {"Al": 0, "Mg": 0, "Sr": 0, "La": 0, "Y": 0, "Sc": 20, "Ta": 0, "Ti": 0, "nitrogen": 0}, "nominal_atomic_percent": {"Si": 27.59, "Sc": 6.9, "O": 65.52}, "method": "One small cell of this glass, which a learned potential quenched from the melt. r²SCAN in the DFT code relaxed the atoms without spin, in a cell whose volume the potential had set, and HSE06 was run on the result. A gap lies between a cell's highest filled and lowest empty levels at Γ, so tail and defect states count. The formation energy is from the elements' crystals and O₂ and N₂ molecules, with no correction. The quench is many orders of magnitude faster than any real melt's, and the glass has no hydrogen or pores, so a deposited film may be denser or lighter. This composition may crystallise or unmix when it is really melted.", "check_against_measurements": "None of these values has been checked against measurements.", "atoms_in_the_cell": {"O": 53, "Sc": 6, "Si": 22}, "shows_crystalline_order": false, "formation_energy_ev_per_atom": -3.013, "r2scan_gap_ev": 4.128, "hse06_gap_ev": 5.518, "relaxation": {"converged": true, "steps": 11, "energy_change_ev": -0.126, "largest_force_left_ev_per_angstrom": 0.021}, "structure_from_the_learned_potential": {"cubic_cell_side_angstrom": 10.619, "positions_angstrom": {"O": [[2.453, 9.323, 9.1], [5.233, 6.594, 3.935], [6.28, 4.821, 8.192], [9.607, 5.273, 4.025], [7.346, 3.306, 6.278], [1.487, 7.568, 7.499], [1.557, 1.602, 0.821], [2.721, 3.811, 10.363], [10.223, 9.323, 6.696], [6.575, 8.996, 10.383], [2.412, 2.286, 3.396], [10.173, 10.6, 10.544], [7.148, 6.494, 10.155], [8.669, 10.343, 3.674], [0.942, 1.047, 5.25], [5.873, 4.056, 3.329], [3.385, 4.799, 3.68], [6.275, 4.058, 0.125], [4.136, 7.566, 8.055], [6.794, 8.291, 7.748], [8.849, 2.167, 4.374], [4.715, 8.802, 5.896], [9.355, 4.738, 1.406], [1.748, 4.291, 7.946], [0.985, 8.559, 0.638], [0.54, 6.614, 2.375], [8.882, 8.234, 0.682], [8.552, 4.468, 9.455], [9.949, 1.38, 2.177], [3.14, 10.439, 4.326], [1.081, 0.979, 8.231], [6.581, 7.541, 1.904], [2.431, 6.458, 9.671], [9.932, 3.436, 6.53], [9.971, 2.58, 10.422], [9.025, 1.086, 6.647], [5.154, 2.54, 7.372], [7.959, 10.601, 8.856], [5.289, 9.208, 3.431], [1.413, 4.069, 5.192], [10.125, 8.572, 9.024], [7.282, 1.604, 2.199], [4.158, 2.238, 1.293], [5.309, 0.634, 5.421], [9.763, 6.665, 6.983], [5.311, 10.008, 8.299], [3.165, 2.162, 5.759], [3.842, 7.579, 1.883], [0.414, 5.035, 10.124], [5.14, 4.707, 5.787], [3.286, 1.252, 9.644], [0.981, 4.161, 2.565], [3.401, 0.334, 7.267]], "Sc": [[1.255, 2.712, 6.817], [2.058, 7.092, 1.26], [9.87, 10.568, 5.162], [9.79, 0.09, 8.297], [5.924, 2.965, 1.709], [10.404, 5.247, 5.767]], "Si": [[6.782, 9.552, 8.889], [5.207, 8.602, 7.405], [4.941, 5.02, 4.181], [5.199, 7.705, 2.753], [4.651, 9.905, 4.716], [7.004, 4.954, 9.655], [2.076, 3.859, 3.712], [1.873, 4.837, 9.441], [7.31, 7.76, 0.501], [4.399, 1.393, 6.557], [10.516, 7.948, 7.524], [10.598, 1.392, 0.724], [9.701, 4.193, 10.53], [2.403, 1.228, 4.587], [10.357, 5.251, 2.613], [2.533, 0.279, 8.626], [10.19, 8.918, 0.043], [5.976, 3.896, 6.911], [2.957, 2.254, 0.264], [2.645, 7.762, 8.612], [8.699, 2.534, 5.957], [8.561, 1.21, 3.034]]}}, "structure_relaxed_by_dft": {"cubic_cell_side_angstrom": 10.619, "positions_angstrom": {"O": [[2.459, 9.322, 9.066], [5.256, 6.588, 3.971], [6.268, 4.827, 8.201], [9.661, 5.344, 4.003], [7.369, 3.341, 6.272], [1.434, 7.552, 7.502], [1.562, 1.565, 0.794], [2.678, 3.811, 10.381], [10.199, 9.352, 6.728], [6.553, 8.957, 10.395], [2.398, 2.287, 3.388], [10.113, 0.004, 10.541], [7.18, 6.474, 10.17], [8.705, 10.36, 3.703], [0.97, 1.059, 5.256], [5.868, 4.042, 3.323], [3.391, 4.796, 3.696], [6.257, 4.055, 0.135], [4.084, 7.508, 8.034], [6.715, 8.19, 7.751], [8.892, 2.168, 4.401], [4.653, 8.765, 5.892], [9.371, 4.729, 1.399], [1.789, 4.303, 7.942], [0.983, 8.654, 0.645], [0.576, 6.618, 2.278], [8.886, 8.231, 0.705], [8.528, 4.423, 9.449], [9.983, 1.384, 2.199], [3.167, 10.444, 4.309], [1.089, 0.978, 8.211], [6.609, 7.505, 1.937], [2.405, 6.48, 9.697], [9.95, 3.457, 6.548], [9.985, 2.587, 10.437], [9.016, 1.121, 6.684], [5.189, 2.528, 7.368], [7.915, 10.485, 8.772], [5.338, 9.204, 3.46], [1.397, 4.095, 5.181], [10.112, 8.587, 9.039], [7.318, 1.62, 2.206], [4.147, 2.237, 1.291], [5.333, 0.598, 5.45], [9.719, 6.703, 6.946], [5.264, 9.933, 8.323], [3.215, 2.18, 5.714], [3.88, 7.577, 1.927], [0.376, 5.044, 10.058], [5.138, 4.692, 5.792], [3.301, 1.278, 9.613], [1.0, 4.167, 2.566], [3.395, 0.351, 7.24]], "Sc": [[1.294, 2.763, 6.792], [2.091, 7.197, 1.253], [9.864, 10.616, 5.201], [9.754, 0.112, 8.324], [5.927, 2.95, 1.711], [10.383, 5.269, 5.755]], "Si": [[6.733, 9.457, 8.878], [5.153, 8.551, 7.398], [4.955, 5.006, 4.181], [5.237, 7.698, 2.787], [4.662, 9.891, 4.729], [6.992, 4.938, 9.671], [2.085, 3.858, 3.712], [1.857, 4.841, 9.448], [7.318, 7.747, 0.522], [4.419, 1.398, 6.547], [10.463, 7.96, 7.533], [10.598, 1.396, 0.732], [9.692, 4.191, 10.519], [2.419, 1.229, 4.574], [10.396, 5.264, 2.572], [2.538, 0.287, 8.61], [10.175, 8.942, 0.053], [5.986, 3.902, 6.915], [2.958, 2.247, 0.264], [2.605, 7.756, 8.592], [8.719, 2.556, 5.969], [8.581, 1.221, 3.044]]}}, "run_times": ["a learned potential's quench at 7 K/ps in LAMMPS, 4 melts to a run, 4 runs (400 to 403 atoms): 4,394 to 4,517 s each on 4 vCPUs (AMD EPYC).", "a learned potential's quench of 6 small cells in LAMMPS (81 atoms): 215 s on 4 vCPUs (AMD EPYC).", "r²SCAN relaxation, 6 runs (79 to 81 atoms): 36 to 144 s each on 16 vCPUs (AMD EPYC, Intel Xeon).", "r²SCAN single point, 6 runs (79 to 81 atoms): 6 to 30 s each on 16 vCPUs (AMD EPYC, Intel Xeon).", "HSE06 single point, 6 runs (79 to 81 atoms): 28 to 114 s each on 16 vCPUs (AMD EPYC, Intel Xeon)."]}